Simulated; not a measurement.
{"material": "amorphous La₅₂Al₃₆Si₁₂ oxide", "family": "silicate, aluminate and oxynitride glasses", "design": {"Al": 36, "Mg": 0, "Sr": 0, "La": 52, "Y": 0, "Sc": 0, "Ta": 0, "Ti": 0, "nitrogen": 0}, "nominal_atomic_percent": {"La": 20.31, "Al": 14.06, "Si": 4.69, "O": 60.94}, "method": "One small cell of this glass, which a learned potential quenched from the melt. r²SCAN in the DFT code relaxed the atoms without spin, in a cell whose volume the potential had set, and HSE06 was run on the result. A gap lies between a cell's highest filled and lowest empty levels at Γ, so tail and defect states count. The formation energy is from the elements' crystals and O₂ and N₂ molecules, with no correction. The quench is many orders of magnitude faster than any real melt's, and the glass has no hydrogen or pores, so a deposited film may be denser or lighter. This composition may crystallise or unmix when it is really melted.", "check_against_measurements": "None of these values has been checked against measurements.", "atoms_in_the_cell": {"Al": 12, "La": 16, "O": 48, "Si": 3}, "shows_crystalline_order": false, "formation_energy_ev_per_atom": -3.42, "r2scan_gap_ev": 4.129, "hse06_gap_ev": 5.195, "relaxation": {"converged": true, "steps": 12, "energy_change_ev": -0.134, "largest_force_left_ev_per_angstrom": 0.044}, "structure_from_the_learned_potential": {"cubic_cell_side_angstrom": 10.517, "positions_angstrom": {"Al": [[10.442, 7.364, 3.148], [3.238, 8.144, 3.156], [9.715, 3.275, 1.13], [4.315, 2.567, 6.807], [9.803, 0.25, 6.971], [6.8, 7.566, 8.66], [8.603, 9.628, 4.422], [5.595, 3.757, 4.212], [0.178, 2.398, 9.093], [5.794, 4.989, 7.875], [4.197, 6.23, 5.456], [1.476, 1.888, 5.55]], "La": [[1.734, 7.811, 0.365], [1.178, 4.413, 3.691], [8.619, 6.221, 0.429], [3.864, 1.517, 2.356], [7.445, 6.286, 4.479], [5.468, 10.1, 5.556], [5.024, 5.485, 1.434], [6.511, 1.853, 9.368], [9.367, 10.099, 10.012], [1.852, 4.815, 7.491], [1.556, 8.535, 5.758], [6.531, 9.091, 1.759], [0.524, 0.329, 2.748], [8.67, 3.067, 6.512], [2.893, 0.64, 8.96], [7.565, 1.937, 2.63]], "O": [[4.86, 2.503, 5.157], [7.02, 3.732, 7.967], [8.219, 7.078, 7.669], [2.603, 2.188, 6.864], [9.715, 5.875, 3.686], [6.082, 6.058, 9.297], [8.095, 3.913, 0.984], [2.868, 3.97, 1.6], [2.636, 9.796, 3.177], [8.626, 10.305, 2.802], [3.249, 8.687, 9.282], [1.021, 10.061, 0.522], [2.001, 2.008, 3.845], [10.285, 7.37, 9.382], [5.514, 3.221, 2.511], [0.528, 0.866, 8.3], [6.969, 6.708, 2.068], [0.402, 3.301, 5.612], [10.099, 8.662, 4.303], [4.117, 7.659, 1.72], [3.356, 6.994, 7.154], [2.701, 5.232, 5.335], [10.005, 7.749, 1.517], [7.16, 8.64, 4.559], [5.081, 5.433, 3.948], [1.788, 2.999, 9.753], [3.383, 9.599, 6.911], [5.758, 5.913, 6.357], [1.699, 7.194, 3.155], [9.867, 1.942, 0.036], [4.382, 1.249, 0.089], [2.426, 5.58, 10.034], [0.336, 6.727, 6.85], [7.335, 3.775, 4.573], [5.106, 1.191, 7.599], [9.934, 2.541, 2.699], [7.501, 8.33, 10.099], [0.401, 4.561, 0.926], [5.677, 0.273, 3.25], [5.57, 8.513, 7.809], [8.549, 1.062, 8.106], [0.655, 0.336, 5.7], [10.185, 3.781, 8.199], [4.318, 4.018, 7.808], [9.963, 9.075, 7.444], [4.01, 7.893, 4.716], [8.528, 0.416, 5.599], [7.336, 0.549, 0.556]], "Si": [[9.795, 7.482, 7.827], [1.924, 4.255, 0.302], [3.935, 8.345, 7.853]]}}, "structure_relaxed_by_dft": {"cubic_cell_side_angstrom": 10.517, "positions_angstrom": {"Al": [[10.426, 7.403, 3.039], [3.203, 8.151, 3.142], [9.734, 3.286, 1.136], [4.283, 2.565, 6.824], [9.707, 0.236, 7.016], [6.817, 7.538, 8.649], [8.637, 9.617, 4.383], [5.582, 3.769, 4.219], [0.202, 2.371, 9.153], [5.744, 4.997, 7.856], [4.169, 6.218, 5.453], [1.421, 1.918, 5.582]], "La": [[1.764, 7.78, 0.306], [1.128, 4.41, 3.68], [8.634, 6.194, 0.379], [3.872, 1.547, 2.419], [7.419, 6.265, 4.371], [5.636, 10.213, 5.618], [4.925, 5.504, 1.417], [6.491, 1.87, 9.439], [9.392, 10.062, 10.069], [1.837, 4.789, 7.468], [1.593, 8.603, 5.717], [6.51, 9.095, 1.777], [0.561, 0.406, 2.675], [8.655, 3.144, 6.62], [2.888, 0.604, 9.029], [7.595, 2.007, 2.659]], "O": [[4.857, 2.51, 5.173], [6.977, 3.744, 7.978], [8.25, 6.992, 7.7], [2.572, 2.178, 6.879], [9.659, 5.913, 3.509], [6.048, 6.06, 9.273], [8.102, 3.848, 0.923], [2.798, 3.845, 1.685], [2.551, 9.772, 3.331], [8.74, 10.43, 2.83], [3.342, 8.676, 9.266], [1.203, 10.057, 0.467], [1.979, 2.019, 3.897], [10.361, 7.264, 9.341], [5.507, 3.233, 2.507], [0.489, 0.834, 8.352], [6.922, 6.658, 1.99], [0.403, 3.381, 5.67], [10.137, 8.664, 4.253], [4.148, 7.748, 1.723], [3.385, 6.989, 7.154], [2.686, 5.207, 5.333], [9.964, 7.883, 1.429], [7.182, 8.619, 4.348], [5.032, 5.429, 3.906], [1.823, 2.99, 9.763], [3.438, 9.61, 6.886], [5.743, 5.868, 6.309], [1.681, 7.165, 2.978], [9.988, 1.881, 0.154], [4.381, 1.252, 0.137], [2.618, 5.529, 10.198], [0.329, 6.755, 6.77], [7.327, 3.779, 4.564], [5.11, 1.215, 7.625], [9.953, 2.649, 2.746], [7.538, 8.305, 10.071], [0.406, 4.579, 0.864], [5.7, 0.3, 3.296], [5.622, 8.498, 7.747], [8.504, 1.115, 8.144], [0.506, 0.41, 5.716], [10.186, 3.77, 8.291], [4.268, 4.029, 7.803], [9.895, 9.067, 7.527], [3.927, 7.842, 4.701], [8.34, 0.244, 5.691], [7.375, 0.494, 0.573]], "Si": [[9.816, 7.449, 7.813], [1.953, 4.211, 0.343], [3.982, 8.346, 7.815]]}}, "run_times": ["a learned potential's quench at 7 K/ps in LAMMPS, 4 melts to a run, 4 runs (399 to 402 atoms): 2,612 to 2,754 s each on 4 vCPUs (AMD EPYC).", "a learned potential's quench of 6 small cells in LAMMPS (82 atoms): 202 s on 4 vCPUs (AMD EPYC).", "r²SCAN relaxation, 6 runs (79 to 82 atoms): 48 to 109 s each on 16 vCPUs (AMD EPYC).", "r²SCAN single point, 6 runs (79 to 82 atoms): 6 to 25 s each on 16 vCPUs (AMD EPYC, Intel Xeon).", "HSE06 single point, 6 runs (79 to 82 atoms): 15 to 28 s each on 16 vCPUs (AMD EPYC)."]}